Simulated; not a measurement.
{"material": "P6/mmm AlB₂(0001) on R-3c Ga₂O₃(0001)", "family": "metals on semiconductors and insulators", "design": {"substrate": "Ga2O3 R-3c", "film": "AlB2", "fit": 1}, "method": "One abrupt interface between two stoichiometric slabs in vacuum, at 0 K, with the film strained to the substrate. Indices are on the axes of each space group's standard setting. Each crystal was relaxed beforehand in r²SCAN+rVV10 in VASP. The learned potential PET-MAD ranked its faces and endings, and with D3 chose the arrangement, and but for magnetic metals and some other magnets set the film's thinning and inner displacements and each slab's far face, which DFT holds as they are. r²SCAN+rVV10 in our DFT code (PAW, 480 eV, dipole correction) relaxed up to 6 Å on each side of the interface, and the same atoms of each slab alone, for up to three pairs of endings. The values are those of the pair with the highest work of separation less the cost of its two cuts, which is the potential's less what the bare slabs gain in DFT. Band edges are those of the unstrained bulk crystals in HSE06, plus any spin–orbit shift from r²SCAN in VASP, lined up by the atoms' potentials in each slab's middle, and followed to the interface along any field there.", "check_against_measurements": {"summary": "The barriers were compared with published measurements on 249 pairs, whatever face was measured and with a pair's two barriers related by its measured gap, and were 0.45 eV off for electrons and 0.53 for holes (root mean square), with the largest misses on wide gaps. Their differences between two substrates under one metal beat predicting none, though for electrons only narrowly without the gaps of over 5 eV, but those between two metals on one substrate didn't: they were 0.44 eV off against 0.38, though 70% of those measured at 0.2 eV or more had the right sign. The works were compared with those of 62 pairs, mostly from liquid drops on ceramics or glass and then raised by 28% (the median by which the solid metals' calculated surface energies exceed their liquids' measured surface tensions), and were 0.76 J/m² too high on average, most of all on nitrides, SiC and diamond, and their differences were worse than predicting none (1.04 against 0.54 J/m²). The dipole is unchecked. Where two metals' barriers were calculated to differ by 0.65 eV or more, the measured difference was typically a third of that, so a ranking of metals is the calculation's, and may not hold in real contacts. The 25 electron barriers that were calculated at 0.6 eV or less, with 1.5 eV or more for holes, were 0.5 eV too low on average. About a fifth of the library was added after this comparison: most of its magnets, ordered alloys and semimetals, every crystal of over 24 atoms, and those with Pr, Nd or a noble gas. Eleven electron barriers with those metals, seven of them Cr's, were then 0.77 eV off, or 0.43 without Cr on BN, which was 2.2 eV too low. Three more were stopped unfinished.", "properties": {"electron barrier": {"bar": "missed, with an error in a change of substrate of 0.63 eV, against a bar of 0.40 and 1.31 for predicting no change", "least_change_taken_as_resolved": "0.65 eV"}, "hole barrier": {"bar": "missed, with an error in a change of substrate of 0.80 eV, against a bar of 0.40 and 1.71 for predicting no change", "least_change_taken_as_resolved": "0.8 eV"}}, "failed": {"a barrier's change between two metals on one substrate": "an error of 0.44 eV, against a bar of 0.40 and 0.38 for predicting no change", "work of separation": "an error in a change of 1.04 J/m², against a bar of 0.45 and 0.54 for predicting no change"}}, "known_limit": "Against measurements of liquid metals on crystals with a gap, this method's works of separation did worse than predicting no change. They are those of ideal, clean faces, and can be many times the measured ones, above all on diamond, SiC and nitrides. Our DFT code often warns that a k-mesh, which is shifted off Γ, lacks the crystal's symmetry. For 107 bulk crystals with that warning, the HSE06 gaps were within 0.1 eV of VASP's. Its effect on the slabs is untested.", "warnings": ["Nothing tests how far the two crystals would react in time, or whether this interface could be grown. Other faces, endings or oxygen contents can give very different values."], "caution": "Some of these results are doubtful; see the notes after them.", "substrate": {"formula": "Ga2O3", "space_group": "R-3c", "lattice_lengths_A": [4.985, 4.985, 13.421], "face": "(0001)", "cells_in_the_ending": 1, "outer_planes_before_relaxing": "Ga, O₃ at 0.8 Å, Ga at 1.6 Å, Ga at 2.2 Å", "on_the_relaxed_bare_face": "each element's outermost atom lies at a depth of 0.0 Å for Ga and 0.1 Å for O", "hse06_gap_eV": 4.63, "r2scan_rvv10_gap_without_spin_orbit_coupling_eV": 3.53, "spin_orbit_coupling_included": true, "bare_ionisation_energy_eV": 7.95, "bare_electron_affinity_eV": 3.31}, "film": {"formula": "AlB2", "space_group": "P6/mmm", "lattice_lengths_A": [2.988, 2.988, 3.265], "face": "(0001)", "cells_in_the_ending": 1, "outer_planes_before_relaxing": "Al, B₂ at 1.6 Å", "on_the_relaxed_bare_face": "each element's outermost atom lies at a depth of 0.0 Å for Al and 1.7 Å for B", "note": "The lattice lengths are the unstrained crystal's, and the bare levels the strained film's.", "bare_work_function_eV": 4.28}, "fit": "3 cells of AlB₂(0001) on 1 of Ga₂O₃(0001), with [01-10] along [1-210], in 21.5 Å² and 76 atoms; the film is strained by −3.7% and −3.7% in the plane and +0.6% along its normal", "values": {"electron_barrier_eV": 0.05, "hole_barrier_eV": 4.59, "work_of_separation_J_per_m2": 2.33, "shortest_distance_across_A": 1.87, "interface_dipole_eV": 0.92}, "standard_errors": {"electron_barrier_eV": 0.2, "hole_barrier_eV": 0.2, "interface_dipole_eV": 0.2}, "definitions": {"electron_barrier_eV": "The substrate's conduction edge less the Fermi level.", "hole_barrier_eV": "The Fermi level less the substrate's valence edge.", "work_of_separation_J_per_m2": "The energy to part the interface into two relaxed slabs, with the film still strained.", "shortest_distance_across_A": "The shortest distance between an atom of the substrate and one of the film.", "interface_dipole_eV": "How far joining raises the film's levels against the substrate's, from where a common vacuum level puts them.", "standard_errors": "Rough allowances for tied endings, a field in a slab, charge in r²SCAN's bands or a semimetal's gap on the k-mesh. They aren't statistical, and leave out the method's own error."}, "search": ["the learned potential PET-MAD, with D3's dispersion, relaxed 32 placings of 2 pairs of endings, and has a work of separation of 2.87 J/m² for this one", "Ga₂O₃ ends, before relaxing and in one cell of its face, in Ga, O₃ at 0.8 Å, Ga at 1.6 Å, Ga at 2.2 Å", "AlB₂ ends, before relaxing and in one cell of its face, in Al, B₂ at 1.6 Å"], "other_endings": [], "bonding": "shortest distance across 1.87 Å (Al–O, the film's atom first); contacts within 1.17 times their covalent radii and 0.7 Å of both atoms' shortest: Al–O 13.9 per nm² at 1.87 Å, Al–Ga 9.3 per nm² at 2.70–2.77 Å", "structure": {"cell_A": [[4.985, 0.0, 0.0], [-2.493, 4.318, 0.0], [0.0, 0.0, 44.8]], "symbols": "Ga O O O Ga Ga O O O Ga Ga O O O Ga Ga O O O Ga Ga O O O Ga Ga O O O Ga Ga O O O Ga Ga O O O Ga B B Al B B Al B B Al B B Al B B Al B B Al B B Al B B Al B B Al B B Al B B Al B B Al", "substrate_atoms": 40, "positions_from_the_learned_potential_A": [[-0.0, 2.88, 7.28], [1.77, 2.94, 7.41], [1.55, 0.06, 7.41], [4.15, 1.32, 7.41], [2.49, 1.44, 8.3], [4.98, 0.0, 8.65], [3.26, 2.78, 9.65], [0.95, 1.43, 9.65], [3.27, 0.11, 9.65], [-0.0, 2.88, 10.51], [2.49, 1.44, 11.07], [-0.76, 1.57, 11.9], [1.51, 2.88, 11.9], [-0.76, 4.19, 11.9], [2.49, 4.32, 12.72], [-0.0, 2.88, 13.31], [0.76, 1.31, 14.14], [0.98, 4.32, 14.14], [3.25, 3.01, 14.14], [2.49, 1.44, 14.96], [2.49, 4.32, 15.55], [1.74, 0.13, 16.37], [4.01, 1.44, 16.37], [1.74, 2.75, 16.37], [-0.0, 2.88, 17.2], [2.49, 1.44, 17.79], [0.75, 4.2, 18.67], [-1.51, 2.87, 18.66], [0.77, 1.57, 18.67], [-2.49, 4.32, 19.43], [0.0, 2.88, 20.02], [1.73, 3.03, 20.9], [-0.99, 4.3, 20.9], [-0.73, 1.33, 20.91], [2.49, 1.44, 21.55], [0.01, 0.01, 22.3], [3.25, 2.81, 23.24], [1.0, 1.46, 23.17], [3.26, 0.15, 23.16], [0.02, 2.9, 24.14], [0.89, 4.25, 37.52], [2.55, 1.37, 37.52], [-0.78, 1.37, 36.0], [0.88, 4.25, 34.27], [2.54, 1.37, 34.27], [-0.78, 1.37, 32.67], [0.88, 4.25, 31.03], [2.54, 1.37, 31.03], [-0.79, 1.37, 29.4], [0.87, 4.25, 27.78], [2.54, 1.38, 27.85], [-0.76, 1.37, 26.24], [0.89, 1.37, 37.52], [0.06, 2.81, 37.52], [1.72, 2.81, 36.0], [0.88, 1.37, 34.27], [0.05, 2.81, 34.27], [1.71, 2.81, 32.67], [0.88, 1.37, 31.03], [0.05, 2.81, 31.03], [1.7, 2.81, 29.38], [0.88, 1.38, 27.82], [0.05, 2.81, 27.79], [2.5, 1.45, 24.25], [-1.6, 2.81, 37.52], [-2.44, 4.25, 37.52], [-0.78, 4.25, 36.0], [-1.61, 2.81, 34.27], [-2.44, 4.25, 34.27], [-0.78, 4.25, 32.67], [-1.62, 2.81, 31.03], [-2.45, 4.25, 31.03], [-0.79, 4.25, 29.4], [-1.62, 2.8, 27.77], [-2.45, 4.24, 27.76], [1.71, 0.01, 26.26]], "relaxed_positions_A": [[-0.0, 2.88, 7.28], [1.77, 2.94, 7.41], [1.55, 0.06, 7.41], [4.15, 1.32, 7.41], [2.49, 1.44, 8.3], [4.98, 0.0, 8.65], [3.26, 2.78, 9.65], [0.95, 1.43, 9.65], [3.27, 0.11, 9.65], [-0.0, 2.88, 10.51], [2.49, 1.44, 11.07], [-0.76, 1.57, 11.9], [1.51, 2.88, 11.9], [-0.76, 4.19, 11.9], [2.49, 4.32, 12.72], [0.0, 2.88, 13.31], [0.76, 1.31, 14.14], [0.98, 4.32, 14.14], [3.25, 3.01, 14.14], [2.49, 1.44, 14.96], [2.49, 4.32, 15.55], [1.74, 0.13, 16.37], [4.01, 1.44, 16.37], [1.74, 2.75, 16.37], [0.0, 2.88, 17.2], [2.49, 1.44, 17.79], [0.76, 4.18, 18.61], [-1.51, 2.87, 18.61], [0.76, 1.56, 18.61], [-2.49, 4.31, 19.43], [0.01, 2.86, 20.02], [1.75, 3.0, 20.84], [-0.97, 4.29, 20.84], [-0.74, 1.3, 20.84], [2.5, 1.41, 21.58], [0.02, -0.03, 22.3], [3.26, 2.74, 23.15], [1.02, 1.42, 23.05], [3.27, 0.12, 23.09], [0.05, 2.85, 24.19], [0.81, 4.34, 37.57], [2.47, 1.46, 37.57], [-0.86, 1.46, 36.05], [0.8, 4.34, 34.32], [2.47, 1.46, 34.32], [-0.86, 1.46, 32.72], [0.8, 4.34, 31.08], [2.46, 1.46, 31.08], [-0.85, 1.46, 29.46], [0.82, 4.34, 27.88], [2.48, 1.48, 27.93], [-0.84, 1.48, 26.33], [0.81, 1.46, 37.57], [-0.02, 2.9, 37.57], [1.64, 2.9, 36.05], [0.8, 1.46, 34.32], [-0.03, 2.9, 34.32], [1.63, 2.9, 32.72], [0.8, 1.46, 31.08], [-0.03, 2.9, 31.08], [1.65, 2.91, 29.43], [0.82, 1.48, 27.88], [-0.01, 2.91, 27.89], [2.5, 1.41, 24.21], [-1.68, 2.9, 37.57], [-2.51, 4.34, 37.57], [-0.86, 4.34, 36.05], [-1.69, 2.9, 34.32], [-2.52, 4.34, 34.32], [-0.86, 4.34, 32.72], [-1.69, 2.9, 31.08], [-2.53, 4.34, 31.08], [-0.85, 4.35, 29.46], [-1.68, 2.91, 27.86], [-2.51, 4.35, 27.85], [1.7, 0.06, 26.34]], "largest_force_eV_per_A": 0.073}, "notes_on_the_results": {"warnings": ["The Fermi level has reached r²SCAN's own conduction band, whose carriers hold it back, so the barriers are less sure. The edges are read just behind the relaxed atoms.", "The joined cell has rearranged, moving an atom of Al in AlB₂ by 2.6 Å, and another search could end elsewhere.", "The crystals have begun to react or mix, and the values include that. These atoms have lost at least half of their shortest bonds to their own crystal, and are bonded to the other: 1 Al of AlB₂ (from B to O)."]}, "run_times": ["structure search with the learned potential PET-MAD and D3 (76 atoms): 210 s on 16 vCPUs (AMD EPYC).", "r²SCAN+rVV10 potentials and edges of a bulk crystal in our DFT code (10 atoms): 5 s on 16 vCPUs (AMD EPYC).", "HSE06 band edges of a bulk crystal in our DFT code (10 atoms): 7 s on 16 vCPUs (AMD EPYC).", "r²SCAN+rVV10 relaxation of a slab in our DFT code, 3 runs (36 to 76 atoms): 41 to 142 s each on 16 vCPUs (Intel Xeon).", "r²SCAN+rVV10 single point of a slab in our DFT code, 3 runs (36 to 76 atoms): 31 to 138 s each on 16 vCPUs (AMD EPYC, Intel Xeon)."]}